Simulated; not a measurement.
{"formula": "Ti6AlAs2", "space_group": "P-62m", "property": "Bader charges", "method": {"name": "r²SCAN, with Bader's analysis of the density", "program": "our DFT code", "known_error": "In our tests on over 100 crystals, our DFT code's and VASP's mean charges of an element differed by 0.01 e in the median, and by about 0.3 e at most, in perchlorates, where our DFT code's match a calculation with all the electrons."}, "notes": ["Sites are numbered by element in the order of the structure's list, and are given only where an element's atoms differ by 0.05 e or more.", "A Bader charge is not an oxidation state: in a salt it's usually smaller, and in an alloy it also counts how the atoms share the space.", "Our own script averages the atoms' charges, and gives any maximum of the density on a bond between two like atoms of a non-metal or metalloid to those atoms.", "Electrons between the atoms, as in an electride, count as an atom's unless the density has a maximum there."], "values": {"mean_charges_e": {"Ti": 0.94, "Al": -1.78, "As": -1.94}, "charges_of_unlike_sites_e": {"Ti1": 1.01, "Ti2": 0.88}, "mean_basin_volumes_Å3": {"Ti": 12.7, "Al": 21.7, "As": 24.4}}, "structure": {"cell": {"a": 6.84, "c": 3.627}, "sites": [["Ti", "3f", 0.4101, 0, 0], ["Ti", "3g", 0.7452, 0, 0.5], ["Al", "1a", 0, 0, 0], ["As", "2d", "1/3", "2/3", 0.5]], "relaxed_in": "r²SCAN", "starting_structure": "a guess, made by putting other elements into a known structure and scaling its cell"}, "ground_state": {"method": "r²SCAN", "program": "our DFT code", "energy_above_hull_meV_per_atom": 38, "magnetic_order": "none"}, "run_times": {"this_property": ["Our DFT code, r²SCAN single point with Bader charges (9 atoms, 896 k-points): 28 s on 4 vCPUs (AMD EPYC)."]}}